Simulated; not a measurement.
{"formula": "Y3NiIn3Ga2", "space_group": "P-62m", "property": "Bader charges", "method": {"name": "r²SCAN, with Bader's analysis of the density", "program": "our DFT code", "known_error": "In our tests on over 100 crystals, our DFT code's and VASP's mean charges of an element differed by 0.01 e in the median, and by about 0.3 e at most, in perchlorates, where our DFT code's match a calculation with all the electrons."}, "notes": ["A Bader charge is not an oxidation state: in a salt it's usually smaller, and in an alloy it also counts how the atoms share the space.", "Our own script averages the atoms' charges, and gives any maximum of the density on a bond between two like atoms of a non-metal or metalloid to those atoms.", "Electrons between the atoms, as in an electride, count as an atom's unless the density has a maximum there."], "structure": {"cell": {"a": 7.196, "c": 4.316}, "sites": [["Y", "3f", 0.4057, 0, 0], ["Ni", "1a", 0, 0, 0], ["In", "3g", 0.7567, 0, 0.5], ["Ga", "2d", "1/3", "2/3", 0.5]], "relaxed_in": "r²SCAN", "starting_structure": "a guess, made by putting other elements into another crystal's structure, and relaxing or resizing it with learned potentials"}, "values": {"mean_charges_e": {"Y": 1.58, "Ni": -0.93, "In": -0.38, "Ga": -1.34}, "mean_basin_volumes_Å3": {"Y": 16.8, "Ni": 18.7, "In": 24.3, "Ga": 25.9}}, "ground_state": {"method": "r²SCAN", "program": "our DFT code", "energy_above_hull_meV_per_atom": 0, "magnetic_order": "none"}, "run_times": {"this_property": ["Our DFT code, r²SCAN single point with Bader charges (9 atoms, 588 k-points): 34 s on 4 vCPUs (AMD EPYC)."]}}